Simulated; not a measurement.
{"film": "amorphous In–Ga–Zn oxide (In:Ga:Zn = 5:1:3)", "defect": "an oxygen vacancy", "series": "Oxygen vacancies in amorphous In–Ga–Zn oxide (In:Ga:Zn = 5:1:3), from site to site", "method": "Plane-wave PAW DFT in our DFT code, at the one k-point (¼, ¼, ¼) and at the film's own fixed lattice. r²SCAN found the structures, with the middle of a smooth cutoff at 330 eV in the searches and then at 540 eV. HSE06, DD-PBE0 and HISS are single points at those structures, at 510 eV. DD-PBE0 has 1/ε∞ = 0.255 of exact exchange, by the film's calculated ε∞, and HISS is a double range-separated hybrid. An even number of electrons was relaxed without spin, and then tested for a lower magnetic state in r²SCAN, but in the hybrids only at saddles with a narrow gap. \"HSE06, relaxed\" is no single point, but has each structure converged again in HSE06. At each charge DFT relaxed starting structures about the site, and for a full shell that stayed there a learned potential proposed more. The lowest form at the site was taken, which needn't be the lowest in the cell. Where hops were searched, it then settled, step by step, into any lower minimum that it reaches with its electrons kept, either over less than 0.2 eV or, if that minimum is no hop away, by a way no higher than its lowest hop. Values are for the settled form unless they say otherwise. A vacancy lies at that O site of the perfect film which is left over when all O are matched to those by the least movement, so it can move while trapped electrons stay on some of the same metals. An ionised one often settles at another site, and its main level then includes that move. Annealing, which wasn't done, would let an ionised one find lower sites and the glass close up further about it, and so raise its levels. A hop moves an O or H by over 1.5 Å to another site, or changes what an H is bonded to. It keeps any trapped electrons at every minimum and saddle on its way, and in r²SCAN has a barrier back of at least 0.15 eV. Its barrier is r²SCAN's highest saddle over the start, with no zero-point energy or correction for images. Where it has several, those within 0.1 eV of that one were tested too, and some lower ones, as where its prefactor is large. Its rate adds the waiting time over any of them that lengthens the wait by a quarter or more in some method. An untested one may still be the slowest. A rate is along that one way, and counts no time in any minimum but the start. A hop's end may fall further. A single hop may be undone, so these aren't the activation energies of diffusion. Climbing-image nudged elastic bands (NEBs) ran towards the likeliest neighbouring minima. A saddle was sought at each hump, and any that converged was relaxed down both sides, until saddles, or NEBs with no hump, joined the two ends, or a few rounds had run. The lowest hops found are given, with each sort of end in turn. Rates are from harmonic transition-state theory with quantum modes and no thermal expansion, times Skodje and Truhlar's tunnelling factor for a parabolic barrier. A prefactor is one saddle's rate divided by exp(−barrier/kT), so it includes the zero-point energy, which the barrier leaves out. Every method's rate has r²SCAN's prefactor, in which any other mode within 15 cm⁻¹ of zero counts as 15. The modes are the whole cell's, at the lower cutoff. Structures and charges are r²SCAN's. In, Ga and Zn count as bonded to O within 2.65, 2.35 and 2.5 Å, and to H within 2.45, 2.2 and 2.25. A bond to O is broken or made if it passes that by 0.15 Å on both sides. Coordinates are in Å from the O, the vacant site, the H or the middle of two H.", "film's_making": "The film is modelled by 6 cubic, periodic and stoichiometric cells of 168 atoms, with no surface and no hydrogen of their own. A learned potential cooled each from a melt, at 10 K/ps from 1,900 to 700 K, at no pressure. 2 more of this film's cells were dropped for beginning to crystallise. r²SCAN relaxed the cells to zero pressure, though a cube keeps a shear stress of about 1 GPa, and aged them: it put a vacancy (neutral, and +2) or a proton at each O, or a hydride beside each metal atom, relaxed, undid that and relaxed again, and kept any form that was over 0.04 eV lower with no O–O or metal–metal bond. A wider search can still find lower ones. A sputtered or ALD film isn't made so, and its structure may differ.", "known_errors": "At 34 sites r²SCAN's search was repeated with twice the effort and another seed. Of their 50 lowest barriers, 37 stayed within 0.05 eV. The rest moved by a median of 24%, and three several-fold, mostly as the defect began in another form. At the full cutoff and with opposite finite differences, 12 hops' r²SCAN prefactors moved by 0.08 of a decade (root mean square; 20%), but the harmonic approximation itself wasn't tested. Converged again in cells eight times as large, in r²SCAN at the lower cutoff, 61 barriers moved by 0.10 eV (root mean square; 12% of their mean), and most where the defect rearranges the film widely. Nine more had saddles whose filled level lay over r²SCAN's conduction edge or within 0.3 eV of it, and at least four of those ionised. Even with their electrons kept at the defect, the nine fell by 25% on average (17% in HSE06 at those structures), and two by over 75%. At the same structures, 31 r²SCAN barriers differed in VASP by 0.05 eV (root mean square; 6%). Against the RPA at the same structures, 36 barriers of defects with H were on average 12% lower in r²SCAN, and 7 to 8% in HSE06 and DD-PBE0, while HISS's scattered by 12%. For 24 of bare vacancies, the root mean square difference was 5% in HSE06 and DD-PBE0, 10% in r²SCAN and 14% in HISS. ", "lab_check": "We found no measured barrier or rate that is known to be this defect's, so these values are unchecked. Models of films' anneals and transistors' drift that were built on like calculations have missed their tests against measurements.", "cell": {"atoms": "In40 Ga8 Zn24 O96", "side_Å": 13.02, "film's_density_g/cm³": 6.31}, "site": "cell 4, site 84 (In2Zn2), an O that was chosen at random, apart from its cell's others", "charges": [{"charge": "+2", "start": {"vacant_O_site_in_the_perfect_film": {"its_metals_(and_how_many_O_each_has)": "Zn at 1.91 Å (4 O), Zn at 1.98 Å (4 O), In at 2.29 Å (6 O), In at 2.50 Å (6 O)", "Bader_charge_e": -1.3, "electron's_potential_energy_over_the_mean_at_O_eV": 0.03}}, "search": "13 relaxations at neighbouring places, 34 NEBs and 37 saddles", "hops": [{"hop": "the vacancy moves", "saddles_on_the_way": 2, "film's_change": {"furthest_move": "O by 2.72 Å", "move_over_0.5_Å": "3 O, 5 Zn and 1 Ga", "bonds_broken": "1 In–O, 1 Ga–O and 6 Zn–O", "bonds_made": "3 In–O, 1 Ga–O and 7 Zn–O"}, "saddle": {"its_unstable_mode_moves_most": "O", "moving_O's_metals": "Zn at 1.88 Å (3 O), In at 2.12 Å (5 O)", "atoms_within_3.5_Å_of_the_moving_O_xyz": "O 0.00 0.00 0.00; Zn -1.72 -0.45 0.62; In 0.47 1.99 -0.57; Ga 0.24 -1.37 -2.22; In 2.65 -0.49 0.08; Zn 0.50 0.94 2.59; O 2.33 1.26 -0.98; O 1.84 -1.77 -1.54; O 0.91 2.48 1.53; O -1.37 -2.00 -1.87; O -1.34 3.00 -0.16; O 2.20 -2.24 1.16; Zn 0.73 -2.01 2.58; O -3.12 0.85 1.09; O -1.20 -1.78 2.69", "imaginary_wavenumber_cm⁻¹": 162}, "end": {"metals_about_the_emptied_site": "InGaZn2"}, "end_over_the_start_eV": {"r²SCAN": 0.62, "HSE06": 0.72, "DD-PBE0": 0.72, "HISS": 0.83, "HSE06, relaxed": 0.71}, "barrier_eV": {"r²SCAN": 1.35, "HSE06": 1.48, "DD-PBE0": 1.49, "HISS": 1.64, "HSE06, relaxed": 1.47}, "barrier's_range_across_methods": {"eV": 0.29, "percent_of_their_mean": 19}, "zero-point_change_eV": -0.04, "rates": {"100 °C": {"prefactor_THz": 66.0, "log10_of_the_rate_per_second": {"r²SCAN": -4.5, "HSE06": -6.2, "DD-PBE0": -6.3, "HISS": -8.4, "HSE06, relaxed": -6.1}, "range_in_decades": 3.9}, "250 °C": {"prefactor_THz": 60.0, "log10_of_the_rate_per_second": {"r²SCAN": 0.7, "HSE06": -0.5, "DD-PBE0": -0.6, "HISS": -2.0, "HSE06, relaxed": -0.4}, "range_in_decades": 2.8}, "400 °C": {"prefactor_THz": 58.0, "log10_of_the_rate_per_second": {"r²SCAN": 3.6, "HSE06": 2.7, "DD-PBE0": 2.6, "HISS": 1.5, "HSE06, relaxed": 2.7}, "range_in_decades": 2.2}}}, {"hop": "the vacancy moves", "saddles_on_the_way": 1, "film's_change": {"furthest_move": "O by 3.23 Å", "move_over_0.5_Å": "1 O, 3 Zn and 1 In", "bonds_broken": "2 In–O and 4 Zn–O", "bonds_made": "3 In–O and 3 Zn–O"}, "saddle": {"its_unstable_mode_moves_most": "O", "moving_O's_metals": "Zn at 1.85 Å (3 O), Zn at 2.02 Å (5 O)", "atoms_within_3.5_Å_of_the_moving_O_xyz": "O 0.00 0.00 0.00; Zn 0.11 -1.35 -1.26; Zn -0.74 0.86 1.67; Zn 2.16 0.32 1.34; In -2.58 -1.13 0.44; O 0.92 0.36 2.76; O -1.27 -2.66 -0.42; O -1.75 -0.76 2.37; O -0.76 2.75 1.06; O 0.63 2.75 -1.26; O 0.78 -2.51 1.80; In -1.53 2.92 -0.85; O 2.84 1.87 0.39; In 2.51 1.67 -1.73", "imaginary_wavenumber_cm⁻¹": 188}, "end": {"metals_about_the_emptied_site": "In2Zn2"}, "end_over_the_start_eV": {"r²SCAN": 0.65, "HSE06": 0.74, "DD-PBE0": 0.75, "HISS": 0.96, "HSE06, relaxed": 0.72}, "barrier_eV": {"r²SCAN": 1.68, "HSE06": 1.75, "DD-PBE0": 1.76, "HISS": 1.91, "HSE06, relaxed": 1.74}, "barrier's_range_across_methods": {"eV": 0.22, "percent_of_their_mean": 13}, "zero-point_change_eV": -0.04, "rates": {"100 °C": {"prefactor_THz": 280.0, "log10_of_the_rate_per_second": {"r²SCAN": -8.3, "HSE06": -9.2, "DD-PBE0": -9.3, "HISS": -11.3, "HSE06, relaxed": -9.1}, "range_in_decades": 3.0}, "250 °C": {"prefactor_THz": 260.0, "log10_of_the_rate_per_second": {"r²SCAN": -1.8, "HSE06": -2.4, "DD-PBE0": -2.5, "HISS": -4.0, "HSE06, relaxed": -2.4}, "range_in_decades": 2.2}, "400 °C": {"prefactor_THz": 260.0, "log10_of_the_rate_per_second": {"r²SCAN": 1.8, "HSE06": 1.3, "DD-PBE0": 1.2, "HISS": 0.1, "HSE06, relaxed": 1.4}, "range_in_decades": 1.7}}}, {"hop": "the vacancy moves", "saddles_on_the_way": 6, "at_the_highest": "a rearrangement on the way", "film's_change": {"furthest_move": "Zn by 3.79 Å", "move_over_0.5_Å": "9 Zn, 18 O and 7 In", "bonds_broken": "9 In–O, 1 Ga–O and 13 Zn–O", "bonds_made": "10 In–O and 13 Zn–O"}, "saddle": {"its_unstable_mode_moves_most": "Zn", "moving_O's_metals": "Ga at 2.05 Å (6 O), In at 2.15 Å (6 O), Zn at 2.18 Å (4 O), In at 2.47 Å (6 O)", "atoms_within_3.5_Å_of_the_moving_O_xyz": "O 0.00 0.00 0.00; Ga -1.00 1.22 1.31; In -1.18 0.49 -1.73; Zn 0.62 -1.09 1.78; In 1.20 -1.57 -1.48; Zn 2.45 0.59 0.01; O 2.20 -1.40 0.56; O -2.42 -0.05 1.52; O 0.17 0.52 2.84; O -1.99 2.05 -0.54; O 0.05 2.78 1.03; O 0.04 -0.64 -3.04; O 0.44 2.13 -2.34; O -0.22 -2.97 -1.18; O 2.75 -0.12 -1.87; Zn -1.06 -3.21 0.53", "imaginary_wavenumber_cm⁻¹": 74}, "end": {"metals_about_the_emptied_site": "Zn4"}, "end_over_the_start_eV": {"r²SCAN": 0.37, "HSE06": 0.53, "DD-PBE0": 0.53, "HISS": 0.53, "HSE06, relaxed": 0.53}, "barrier_eV": {"r²SCAN": 1.93, "HSE06": 2.03, "DD-PBE0": 2.05, "HISS": 2.25, "HSE06, relaxed": 2.03}, "barrier's_range_across_methods": {"eV": 0.32, "percent_of_their_mean": 16}, "zero-point_change_eV": -0.08, "other_saddles_that_slow_it": [{"over_r²SCAN's_highest_eV": {"r²SCAN": -0.13, "HSE06": -0.17, "DD-PBE0": -0.17, "HISS": -0.24}, "imaginary_wavenumber_cm⁻¹": 59, "zero-point_change_eV": -0.04, "prefactor_THz": {"100 °C": 110.0, "250 °C": 99.0, "400 °C": 95.0}}], "rates": {"100 °C": {"prefactor_THz": 550.0, "log10_of_the_rate_per_second": {"r²SCAN": -11.3, "HSE06": -12.7, "DD-PBE0": -12.9, "HISS": -15.6, "HSE06, relaxed": -12.7}, "range_in_decades": 4.3}, "250 °C": {"prefactor_THz": 440.0, "log10_of_the_rate_per_second": {"r²SCAN": -4.0, "HSE06": -5.0, "DD-PBE0": -5.1, "HISS": -7.0, "HSE06, relaxed": -5.0}, "range_in_decades": 3.0}, "400 °C": {"prefactor_THz": 390.0, "log10_of_the_rate_per_second": {"r²SCAN": 0.0, "HSE06": -0.7, "DD-PBE0": -0.8, "HISS": -2.3, "HSE06, relaxed": -0.7}, "range_in_decades": 2.3}}, "notes": ["Its rates count the other saddle given too, while the barrier and the prefactor beside them are those of r²SCAN's highest alone. A height over it is from single points at both saddles, as the search left them, with spin tested only at a narrow gap. Relaxed HSE06 takes HSE06's."]}]}, {"charge": "0", "start": {"vacant_O_site_in_the_perfect_film": {"its_metals_(and_how_many_O_each_has)": "Zn at 1.91 Å (4 O), Zn at 1.98 Å (4 O), In at 2.29 Å (6 O), In at 2.50 Å (6 O)", "Bader_charge_e": -1.3, "electron's_potential_energy_over_the_mean_at_O_eV": 0.03}, "trapped_electrons": {"of_the_highest_filled_level": "Zn with 3 O has 22% (and gains 0.54 e), Zn with 3 O has 17% (and gains 0.45 e)", "closest_of_those_metals": "Zn–Zn at 2.51 Å, against 3.01 in the perfect film"}}, "search": "14 relaxations at neighbouring places, 18 NEBs and 16 saddles", "ionising": "It can give electrons to the conduction band. In r²SCAN the lowest such way found has its top 0.17 eV over the start. That is only an upper bound, and has no rate, since the band lies well over its true edge at this k-point. That way is lower than any hop that was found at this charge, so in r²SCAN it would probably ionise first.", "hops": [{"hop": "the vacancy moves", "saddles_on_the_way": 3, "film's_change": {"furthest_move": "O by 2.74 Å", "move_over_0.5_Å": "4 O and 1 Zn", "bonds_broken": "3 In–O, 1 Ga–O and 2 Zn–O", "bonds_made": "1 In–O and 3 Zn–O"}, "saddle": {"its_unstable_mode_moves_most": "O", "moving_O's_metals": "Zn at 1.91 Å (4 O), Zn at 1.93 Å (4 O), Ga at 2.26 Å (4 O), Zn at 2.31 Å (4 O)", "atoms_within_3.5_Å_of_the_moving_O_xyz": "O 0.00 0.00 0.00; Zn 1.67 -0.73 0.58; Zn -1.01 0.66 -1.51; Ga -1.51 -1.66 0.21; Zn 1.08 1.95 0.58; In -1.20 0.03 2.57; O -2.50 -0.74 -1.13; O -0.28 2.17 1.88; O 2.34 0.88 1.65; O -2.26 2.03 -0.83; O 1.87 -2.53 1.14; O 3.18 -0.99 -0.80; O -0.82 -3.35 -0.17; O -0.79 0.12 -3.38", "imaginary_wavenumber_cm⁻¹": 242}, "end": {"trapped_electrons": {"of_the_highest_filled_level": "Ga with 3 O has 16% (and gains 0.58 e), In with 3 O has 16% (and gains 0.57 e)", "closest_of_those_metals": "Ga–In at 2.72 Å, against 3.32 in the perfect film"}, "metals_about_the_emptied_site": "InGaZn2"}, "end_over_the_start_eV": {"r²SCAN": -0.06, "HSE06": -0.09, "DD-PBE0": -0.1, "HISS": -0.15, "HSE06, relaxed": -0.09}, "barrier_eV": {"r²SCAN": 1.16, "HSE06": 1.32, "DD-PBE0": 1.38, "HISS": 1.6, "HSE06, relaxed": 1.26}, "barrier's_range_across_methods": {"eV": 0.44, "percent_of_their_mean": 33}, "zero-point_change_eV": -0.04, "rates": {"100 °C": {"prefactor_THz": 76.0, "log10_of_the_rate_per_second": {"DD-PBE0": -4.7, "HISS": -7.7, "HSE06, relaxed": -3.1}, "range_in_decades": 4.6}, "250 °C": {"prefactor_THz": 70.0, "log10_of_the_rate_per_second": {"DD-PBE0": 0.6, "HISS": -1.6, "HSE06, relaxed": 1.7}, "range_in_decades": 3.3}, "400 °C": {"prefactor_THz": 67.0, "log10_of_the_rate_per_second": {"DD-PBE0": 3.5, "HISS": 1.8, "HSE06, relaxed": 4.4}, "range_in_decades": 2.5}}, "notes": ["At the saddle, in r²SCAN and HSE06, the highest filled level lies over the conduction edge or within 0.3 eV of it, so in a larger cell the band may take its electrons."]}]}], "note_on_the_runs": "A run of rough relaxations has up to four, with the time of all and the steps of the longest.", "run_times": ["rough r²SCAN relaxations of a search, in our DFT code, 8 runs (167 atoms): 68 to 310 s each on 8 vCPUs (AMD EPYC).", "rough r²SCAN bands, with their saddles and descents, in our DFT code, 52 runs (167 atoms): 86 to 2,021 s each on 8 vCPUs (AMD EPYC, Intel Xeon).", "r²SCAN saddle search and single point, in our DFT code, 5 runs (167 atoms): 202 to 339 s each on 8 vCPUs (AMD EPYC).", "single points in HSE06, DD-PBE0, HISS, with the search for lower states, in our DFT code, 8 runs (167 atoms): 37 to 107 s each on one H200.", "HSE06 saddle search and single point, in our DFT code, 3 runs (167 atoms): 26 to 43 s each on one H200.", "r²SCAN relaxation and single point, in our DFT code, 4 runs (167 atoms): 161 to 265 s each on 8 vCPUs (AMD EPYC, Intel Xeon).", "HSE06 relaxation and single point, in our DFT code (167 atoms): 23 s on one H100.", "the whole cell's rough r²SCAN force constants, by finite differences, in our DFT code, 6 runs (167 atoms): 164 to 178 s each on one H200.", "HSE06 relaxation and single point, in our DFT code, 3 runs (167 atoms): 20 to 26 s each on one H200.", "HSE06 saddle search and single point, in our DFT code (167 atoms): 29 s on one H100.", "the whole cell's rough r²SCAN force constants, by finite differences, in our DFT code, 3 runs (167 atoms): 198 to 209 s each on one H100.", "single points in r²SCAN, HSE06, DD-PBE0, HISS, with the search for lower states, in our DFT code, 4 runs (167 atoms): 42 to 67 s each on one H100."]}